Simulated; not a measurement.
{"series": "On CuCl₂(001), one Cu atom takes one N₂H₄ after another", "what_changes": "their number", "about": "These values are gathered from the members' own records, and the series may have further members that aren't given here. A pair of members is compared in the methods that have both. The methods disagree on it if two put it in opposite orders, each by more than any stated margin, and it's otherwise too close to tell if one is within that margin. Signs are counted likewise. A percentage is null where the mean size is within the margin. Agreement between methods doesn't show that they're right.", "quantities": [{"quantity": "the energy to take up the last ligand, in eV", "methods_and_checks": ["A model of a step in thermal atomic layer etching. Materials and reagents are varied systematically, so this pair needn't be a known or workable etch. Each value is the energy of its equation's right side less the left, so a large positive one is a very unfavourable step. What isn't in square brackets is a gas. Each gas is the one written molecule, though some would condense or form dimers, as those of Al and Ga do strongly. Plane-wave PAW DFT, with no zero-point terms. Learned potentials proposed the structures, r²SCAN+rVV10 converged them, and any other method is a single point on those. RPBE has no dispersion term, so can put a state that dispersion binds, as it does a large adsorbed molecule, far too high. This sort of step hasn't been checked against measurements on surfaces. With two or more ligands on the atom, one search alone can miss a far lower form. "], "members": [{"member": "1", "note": "[surface] + N₂H₄ → [Cu with 1 N₂H₄]. HSE06-D3(BJ), RPBE and rev-vdW-DF2 are less sure here.", "r²SCAN+rVV10": -0.5, "HSE06-D3(BJ)": -0.29, "rev-vdW-DF2": -0.76, "RPBE": -0.02}, {"member": "2", "note": "[Cu with 1 N₂H₄] + N₂H₄ → [Cu with 2 N₂H₄]. With 2 N₂H₄, the Cu atom has moved 2.7 Å from its site, and is already partly removed. By a learned potential, the surface with 2 N₂H₄ on its Cu atom is metastable by about 0.2 eV. HSE06-D3(BJ), RPBE and rev-vdW-DF2 are less sure here.", "r²SCAN+rVV10": -1.54, "HSE06-D3(BJ)": -1.47, "rev-vdW-DF2": -1.26, "RPBE": -0.84}], "agreement": {"margin": 0.03, "all methods but RPBE": {"on_each_member's_sign": {"agree": 2, "disagree": 0}, "on_each_pair's_order": {"agree": 1, "disagree": 0}}, "all methods": {"on_each_member's_sign": {"agree": 1, "disagree": 0, "too_close_to_tell": 1}, "on_each_pair's_order": {"agree": 1, "disagree": 0}}, "HSE06-D3(BJ) against r²SCAN+rVV10": {"on_each_member's_sign": {"agree": 2, "disagree": 0}, "on_each_pair's_order": {"agree": 1, "disagree": 0}, "mean_difference": 0.14, "mean_absolute_difference_as_percent_of_the_mean_size": 13.7, "mean_absolute_difference_in_changes_between_members_as_percent_of_their_mean_size": 13.5}, "rev-vdW-DF2 against r²SCAN+rVV10": {"on_each_member's_sign": {"agree": 2, "disagree": 0}, "on_each_pair's_order": {"agree": 1, "disagree": 0}, "mean_difference": 0.01, "mean_absolute_difference_as_percent_of_the_mean_size": 26.5, "mean_absolute_difference_in_changes_between_members_as_percent_of_their_mean_size": 51.9}, "RPBE against r²SCAN+rVV10": {"on_each_member's_sign": {"agree": 1, "disagree": 0, "too_close_to_tell": 1}, "on_each_pair's_order": {"agree": 1, "disagree": 0}, "mean_difference": 0.59, "mean_absolute_difference_as_percent_of_the_mean_size": 57.8, "mean_absolute_difference_in_changes_between_members_as_percent_of_their_mean_size": 21.2}}}, {"quantity": "the energy for the atom to leave with its ligands, in eV", "methods_and_checks": ["A model of a step in thermal atomic layer etching. Materials and reagents are varied systematically, so this pair needn't be a known or workable etch. Each value is the energy of its equation's right side less the left, so a large positive one is a very unfavourable step. What isn't in square brackets is a gas. Each gas is the one written molecule, though some would condense or form dimers, as those of Al and Ga do strongly. Plane-wave PAW DFT, with no zero-point terms. Learned potentials proposed the structures, r²SCAN+rVV10 converged them, and any other method is a single point on those. RPBE has no dispersion term, so can put a state that dispersion binds, as it does a large adsorbed molecule, far too high. This sort of step hasn't been checked against measurements on surfaces. With two or more ligands on the atom, one search alone can miss a far lower form. "], "members": [{"member": "1", "note": "[Cu with 1 N₂H₄] → [vacancy] + CuCl₂(N₂H₄). HSE06-D3(BJ), RPBE and rev-vdW-DF2 are less sure here.", "r²SCAN+rVV10": 2.53, "HSE06-D3(BJ)": 2.53, "rev-vdW-DF2": 2.28, "RPBE": 0.29}, {"member": "2", "note": "[Cu with 2 N₂H₄] → [vacancy] + CuCl₂(N₂H₄)₂. With 2 N₂H₄, the Cu atom has moved 2.7 Å from its site, and is already partly removed. By a learned potential, the surface with 2 N₂H₄ on its Cu atom is metastable by about 0.2 eV. HSE06-D3(BJ), RPBE and rev-vdW-DF2 are less sure here.", "r²SCAN+rVV10": 2.89, "HSE06-D3(BJ)": 2.9, "rev-vdW-DF2": 2.54, "RPBE": 0.49}], "agreement": {"margin": 0.03, "all methods but RPBE": {"on_each_member's_sign": {"agree": 2, "disagree": 0}, "on_each_pair's_order": {"agree": 1, "disagree": 0}}, "all methods": {"on_each_member's_sign": {"agree": 2, "disagree": 0}, "on_each_pair's_order": {"agree": 1, "disagree": 0}}, "HSE06-D3(BJ) against r²SCAN+rVV10": {"on_each_member's_sign": {"agree": 2, "disagree": 0}, "on_each_pair's_order": {"agree": 1, "disagree": 0}, "mean_difference": 0.005, "mean_absolute_difference_as_percent_of_the_mean_size": 0.2, "mean_absolute_difference_in_changes_between_members_as_percent_of_their_mean_size": 2.8}, "rev-vdW-DF2 against r²SCAN+rVV10": {"on_each_member's_sign": {"agree": 2, "disagree": 0}, "on_each_pair's_order": {"agree": 1, "disagree": 0}, "mean_difference": -0.3, "mean_absolute_difference_as_percent_of_the_mean_size": 11.1, "mean_absolute_difference_in_changes_between_members_as_percent_of_their_mean_size": 27.8}, "RPBE against r²SCAN+rVV10": {"on_each_member's_sign": {"agree": 2, "disagree": 0}, "on_each_pair's_order": {"agree": 1, "disagree": 0}, "mean_difference": -2.32, "mean_absolute_difference_as_percent_of_the_mean_size": 85.6, "mean_absolute_difference_in_changes_between_members_as_percent_of_their_mean_size": 44.4}}}, {"quantity": "the energy of the whole removal from this site, in eV", "methods_and_checks": ["A model of a step in thermal atomic layer etching. Materials and reagents are varied systematically, so this pair needn't be a known or workable etch. Each value is the energy of its equation's right side less the left, so a large positive one is a very unfavourable step. What isn't in square brackets is a gas. Each gas is the one written molecule, though some would condense or form dimers, as those of Al and Ga do strongly. Plane-wave PAW DFT, with no zero-point terms. Learned potentials proposed the structures, r²SCAN+rVV10 converged them, and any other method is a single point on those. RPBE has no dispersion term, so can put a state that dispersion binds, as it does a large adsorbed molecule, far too high. This sort of step hasn't been checked against measurements on surfaces. With two or more ligands on the atom, one search alone can miss a far lower form. "], "members": [{"member": "1", "note": "[surface] + N₂H₄ → [vacancy] + CuCl₂(N₂H₄). HSE06-D3(BJ), RPBE and rev-vdW-DF2 are less sure here.", "r²SCAN+rVV10": 2.04, "HSE06-D3(BJ)": 2.24, "rev-vdW-DF2": 1.52, "RPBE": 0.28}, {"member": "2", "note": "[surface] + 2 N₂H₄ → [vacancy] + CuCl₂(N₂H₄)₂. HSE06-D3(BJ), RPBE and rev-vdW-DF2 are less sure here.", "r²SCAN+rVV10": 0.86, "HSE06-D3(BJ)": 1.14, "rev-vdW-DF2": 0.52, "RPBE": -0.36}], "agreement": {"margin": 0.03, "all methods but RPBE": {"on_each_member's_sign": {"agree": 2, "disagree": 0}, "on_each_pair's_order": {"agree": 1, "disagree": 0}}, "all methods": {"on_each_member's_sign": {"agree": 1, "disagree": 1}, "on_each_pair's_order": {"agree": 1, "disagree": 0}}, "HSE06-D3(BJ) against r²SCAN+rVV10": {"on_each_member's_sign": {"agree": 2, "disagree": 0}, "on_each_pair's_order": {"agree": 1, "disagree": 0}, "mean_difference": 0.24, "mean_absolute_difference_as_percent_of_the_mean_size": 16.6, "mean_absolute_difference_in_changes_between_members_as_percent_of_their_mean_size": 6.8}, "rev-vdW-DF2 against r²SCAN+rVV10": {"on_each_member's_sign": {"agree": 2, "disagree": 0}, "on_each_pair's_order": {"agree": 1, "disagree": 0}, "mean_difference": -0.43, "mean_absolute_difference_as_percent_of_the_mean_size": 29.7, "mean_absolute_difference_in_changes_between_members_as_percent_of_their_mean_size": 15.3}, "RPBE against r²SCAN+rVV10": {"on_each_member's_sign": {"agree": 1, "disagree": 1}, "on_each_pair's_order": {"agree": 1, "disagree": 0}, "mean_difference": -1.49, "mean_absolute_difference_as_percent_of_the_mean_size": 102.8, "mean_absolute_difference_in_changes_between_members_as_percent_of_their_mean_size": 45.8}}}, {"quantity": "the energy of the whole removal from the bulk crystal, in eV", "methods_and_checks": ["A model of a step in thermal atomic layer etching. Materials and reagents are varied systematically, so this pair needn't be a known or workable etch. Each value is the energy of its equation's right side less the left, so a large positive one is a very unfavourable step. What isn't in square brackets is a gas. Each gas is the one written molecule, though some would condense or form dimers, as those of Al and Ga do strongly. Plane-wave PAW DFT, with no zero-point terms. Learned potentials proposed the structures, r²SCAN+rVV10 converged them, and any other method is a single point on those. RPBE has no dispersion term, so can put a state that dispersion binds, as it does a large adsorbed molecule, far too high. This sort of step hasn't been checked against measurements on surfaces. With two or more ligands on the atom, one search alone can miss a far lower form. "], "members": [{"member": "1", "note": "[Cu's share of the crystal] + N₂H₄ → CuCl₂(N₂H₄).", "r²SCAN+rVV10": 0.48, "HSE06-D3(BJ)": 0.64, "rev-vdW-DF2": 0.3, "RPBE": -0.45}, {"member": "2", "note": "[Cu's share of the crystal] + 2 N₂H₄ → CuCl₂(N₂H₄)₂.", "r²SCAN+rVV10": -0.7, "HSE06-D3(BJ)": -0.45, "rev-vdW-DF2": -0.71, "RPBE": -1.09}], "agreement": {"margin": 0.03, "all methods but RPBE": {"on_each_member's_sign": {"agree": 2, "disagree": 0}, "on_each_pair's_order": {"agree": 1, "disagree": 0}}, "all methods": {"on_each_member's_sign": {"agree": 1, "disagree": 1}, "on_each_pair's_order": {"agree": 1, "disagree": 0}}, "HSE06-D3(BJ) against r²SCAN+rVV10": {"on_each_member's_sign": {"agree": 2, "disagree": 0}, "on_each_pair's_order": {"agree": 1, "disagree": 0}, "mean_difference": 0.205, "mean_absolute_difference_as_percent_of_the_mean_size": 34.7, "mean_absolute_difference_in_changes_between_members_as_percent_of_their_mean_size": 7.6}, "rev-vdW-DF2 against r²SCAN+rVV10": {"on_each_member's_sign": {"agree": 2, "disagree": 0}, "on_each_pair's_order": {"agree": 1, "disagree": 0}, "mean_difference": -0.095, "mean_absolute_difference_as_percent_of_the_mean_size": 16.1, "mean_absolute_difference_in_changes_between_members_as_percent_of_their_mean_size": 14.4}, "RPBE against r²SCAN+rVV10": {"on_each_member's_sign": {"agree": 1, "disagree": 1}, "on_each_pair's_order": {"agree": 1, "disagree": 0}, "mean_difference": -0.66, "mean_absolute_difference_as_percent_of_the_mean_size": 111.9, "mean_absolute_difference_in_changes_between_members_as_percent_of_their_mean_size": 45.8}}}]}